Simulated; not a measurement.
{"series": "Ordered monolayers: R = 1H,1H,2H,2H-perfluorodecyl; bare RuO₂(110); 3.40 molecules per nm²", "what_changes": "the head", "about": "These values are gathered from the members' own records, and the series may have further members that aren't given here. A pair of members is compared in the methods that have both. The methods disagree on it if two put it in opposite orders, each by more than any stated margin, and it's otherwise too close to tell if one is within that margin. Signs are counted likewise. A percentage is null where the mean size is within the margin. Agreement between methods doesn't show that they're right.", "quantities": [{"quantity": "the energy of the equation, per molecule, in eV", "methods_and_checks": ["Plane-wave PAW DFT in VASP 6.6.1, at 0 K with no vibrations. rev-vdW-DF2 relaxed the structures, and r²SCAN+rVV10, optB88-vdW and BEEF-vdW are single points on those. These calculations missed our marks against measured monolayers, as their changes of work function are off by 69 to 87%, mostly too negative, and their energies are unchecked. A second, harder search of 55 random layers found a packing over 0.1 eV lower for 3 of them, by up to 0.3 eV (16%). It moved their changes of work function, which depend strongly on the packing, by about 0.14 eV (12%) on average, and by up to 1.6 eV."], "members": [{"member": "R–COOH → RCOO* + H*", "note": "A run with spin in rev-vdW-DF2, on the relaxations' k-points, kept 0.9 μB a cell, which the values leave out.", "rev-vdW-DF2": -2.86, "r²SCAN+rVV10": -3.21, "optB88-vdW": -3.41, "BEEF-vdW": -2.59}, {"member": "R–NH₂ → RNH₂*", "note": "A run with spin in rev-vdW-DF2, on the relaxations' k-points, kept 1.7 μB a cell, which the values leave out.", "rev-vdW-DF2": -2.52, "r²SCAN+rVV10": -2.81, "optB88-vdW": -3.05, "BEEF-vdW": -2.25}, {"member": "R–OH → RO* + H*", "note": "A run with spin in rev-vdW-DF2, on the relaxations' k-points, kept 1.9 μB a cell, which the values leave out.", "rev-vdW-DF2": -2.27, "r²SCAN+rVV10": -2.63, "optB88-vdW": -2.8, "BEEF-vdW": -2.06}, {"member": "R–PO(OH)₂ → RPO₃H* + H*", "note": "A run with spin in rev-vdW-DF2, on the relaxations' k-points, kept 1.9 μB a cell, which the values leave out.", "rev-vdW-DF2": -3.53, "r²SCAN+rVV10": -3.89, "optB88-vdW": -4.07, "BEEF-vdW": -3.13}, {"member": "R–SH → RS* + H*", "note": "A run with spin in rev-vdW-DF2, on the relaxations' k-points, kept 0.8 μB a cell, which the values leave out.", "rev-vdW-DF2": -2.71, "r²SCAN+rVV10": -3.07, "optB88-vdW": -3.21, "BEEF-vdW": -2.4}, {"member": "R–SO₃H → RSO₃* + H*", "note": "A run with spin in rev-vdW-DF2, on the relaxations' k-points, kept 2.1 μB a cell, which the values leave out.", "rev-vdW-DF2": -3.14, "r²SCAN+rVV10": -3.57, "optB88-vdW": -3.75, "BEEF-vdW": -2.83}], "agreement": {"margin": 0.1, "all methods": {"on_each_member's_sign": {"agree": 6, "disagree": 0}, "on_each_pair's_order": {"agree": 15, "disagree": 0}}, "r²SCAN+rVV10 against rev-vdW-DF2": {"on_each_member's_sign": {"agree": 6, "disagree": 0}, "on_each_pair's_order": {"agree": 15, "disagree": 0}, "mean_difference": -0.358, "mean_absolute_difference_as_percent_of_the_mean_size": 12.6, "mean_absolute_difference_in_changes_between_members_as_percent_of_their_mean_size": 8.8}, "optB88-vdW against rev-vdW-DF2": {"on_each_member's_sign": {"agree": 6, "disagree": 0}, "on_each_pair's_order": {"agree": 15, "disagree": 0}, "mean_difference": -0.543, "mean_absolute_difference_as_percent_of_the_mean_size": 19.1, "mean_absolute_difference_in_changes_between_members_as_percent_of_their_mean_size": 7.5}, "BEEF-vdW against rev-vdW-DF2": {"on_each_member's_sign": {"agree": 6, "disagree": 0}, "on_each_pair's_order": {"agree": 15, "disagree": 0}, "mean_difference": 0.295, "mean_absolute_difference_as_percent_of_the_mean_size": 10.4, "mean_absolute_difference_in_changes_between_members_as_percent_of_their_mean_size": 13.4}}}, {"quantity": "the change of work function, in eV", "methods_and_checks": ["Plane-wave PAW DFT in VASP 6.6.1, at 0 K with no vibrations. rev-vdW-DF2 relaxed the structures, and r²SCAN+rVV10, optB88-vdW and BEEF-vdW are single points on those. These calculations missed our marks against measured monolayers, as their changes of work function are off by 69 to 87%, mostly too negative, and their energies are unchecked. A second, harder search of 55 random layers found a packing over 0.1 eV lower for 3 of them, by up to 0.3 eV (16%). It moved their changes of work function, which depend strongly on the packing, by about 0.14 eV (12%) on average, and by up to 1.6 eV."], "members": [{"member": "R–COOH → RCOO* + H*", "note": "A run with spin in rev-vdW-DF2, on the relaxations' k-points, kept 0.9 μB a cell, which the values leave out.", "rev-vdW-DF2": 0.79, "r²SCAN+rVV10": 0.91, "optB88-vdW": 0.83, "BEEF-vdW": 0.93}, {"member": "R–NH₂ → RNH₂*", "note": "A run with spin in rev-vdW-DF2, on the relaxations' k-points, kept 1.7 μB a cell, which the values leave out.", "rev-vdW-DF2": -0.87, "r²SCAN+rVV10": -0.81, "optB88-vdW": -0.85, "BEEF-vdW": -0.8}, {"member": "R–OH → RO* + H*", "note": "A run with spin in rev-vdW-DF2, on the relaxations' k-points, kept 1.9 μB a cell, which the values leave out.", "rev-vdW-DF2": 0.47, "r²SCAN+rVV10": 0.59, "optB88-vdW": 0.5, "BEEF-vdW": 0.59}, {"member": "R–PO(OH)₂ → RPO₃H* + H*", "note": "A run with spin in rev-vdW-DF2, on the relaxations' k-points, kept 1.9 μB a cell, which the values leave out.", "rev-vdW-DF2": 1.05, "r²SCAN+rVV10": 1.19, "optB88-vdW": 1.08, "BEEF-vdW": 1.19}, {"member": "R–SH → RS* + H*", "note": "A run with spin in rev-vdW-DF2, on the relaxations' k-points, kept 0.8 μB a cell, which the values leave out.", "rev-vdW-DF2": 0.32, "r²SCAN+rVV10": 0.43, "optB88-vdW": 0.35, "BEEF-vdW": 0.43}, {"member": "R–SO₃H → RSO₃* + H*", "note": "A run with spin in rev-vdW-DF2, on the relaxations' k-points, kept 2.1 μB a cell, which the values leave out.", "rev-vdW-DF2": 1.22, "r²SCAN+rVV10": 1.39, "optB88-vdW": 1.26, "BEEF-vdW": 1.38}], "agreement": {"margin": 0.3, "all methods": {"on_each_member's_sign": {"agree": 6, "disagree": 0}, "on_each_pair's_order": {"agree": 12, "disagree": 0, "too_close_to_tell": 3}}, "r²SCAN+rVV10 against rev-vdW-DF2": {"on_each_member's_sign": {"agree": 6, "disagree": 0}, "on_each_pair's_order": {"agree": 12, "disagree": 0, "too_close_to_tell": 3}, "mean_difference": 0.12, "mean_absolute_difference_as_percent_of_the_mean_size": 15.3, "mean_absolute_difference_in_changes_between_members_as_percent_of_their_mean_size": 4.9}, "optB88-vdW against rev-vdW-DF2": {"on_each_member's_sign": {"agree": 6, "disagree": 0}, "on_each_pair's_order": {"agree": 12, "disagree": 0, "too_close_to_tell": 3}, "mean_difference": 0.0317, "mean_absolute_difference_as_percent_of_the_mean_size": 4.0, "mean_absolute_difference_in_changes_between_members_as_percent_of_their_mean_size": 1.0}, "BEEF-vdW against rev-vdW-DF2": {"on_each_member's_sign": {"agree": 6, "disagree": 0}, "on_each_pair's_order": {"agree": 12, "disagree": 0, "too_close_to_tell": 3}, "mean_difference": 0.123, "mean_absolute_difference_as_percent_of_the_mean_size": 15.7, "mean_absolute_difference_in_changes_between_members_as_percent_of_their_mean_size": 4.3}}}]}